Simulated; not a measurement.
{"property": "how strain changes a point defect's energies", "host": "monoclinic ZrO2", "formula": "ZrO2", "defect": "N on a site of O", "symbol": "N_O", "method": "Plane-wave PAW DFT, in a supercell of 144 sites with one k-point away from Γ, Gaussian smearing of 0.01 eV and no symmetry, at 0 K and without vibrations, dispersion or spin–orbit coupling. Each charge starts from its own lowest site, structure and spin, which a search of many sites, rebonded shapes and random moves had found in r²SCAN and HSE06, without strain and with an older build. HSE06 relaxed the atoms to 0.005 eV/Å without strain, and to 0.01 at each strain of the series. DD-r²SCAN and r²SCAN each moved the atoms again, without strain. Each method has its own lattice and elastic constants, and its cutoff's middle is 510 eV in HSE06, 570 eV in DD-r²SCAN and 570 eV in r²SCAN. DD-r²SCAN is a dielectric-dependent global hybrid on r²SCAN, whose 20.6% of exact exchange is the inverse of r²SCAN's optical permittivity. Each relaxed cell was searched for lower electronic states, with an open shell's net spin held. A strained one starts from the unstrained structure and magnetic order, so another form may come lower under strain. Dipoles come from the stress less the perfect supercell's, averaged over the defect's own symmetry. Charged formation energies have Kumagai and Oba's correction, with r²SCAN's static permittivity and its slope in the strain. Their dipoles take the band edge's own slope, in place of the program's estimated offset.", "known_error": "Against measurements, and as a share of their mean size, HSE06 missed the volumes of 12 dopants in Si, Ge, GaAs and diamond by 20% on average, the pressure shifts of 16 levels in Si, Ge, GaAs and InP by 19%, and the traceless dipoles of 6 defects in Si and diamond by 26%, with every clear sign right. Most of those levels' shifts are largely the band's own. No other host was checked, and so no oxide or nitride.", "definitions": "Strain and stress are positive in tension. The conventional cell's a lies along x and its b in the plane of x and y, and tensors are listed as xx, yy, zz, yz, xz and xy. The elastic dipole is minus the formation energy's slope in the strain, with the atoms' chemical potentials fixed. The relaxation volume is that energy's slope in the pressure, where 1 Å³ is 6.24 meV/GPa. It's the crystal's change of volume at a fixed number of sites. An atom's listed neighbours are only its nearest, and may leave out bonds that are over about a tenth longer. A charged defect's values depend on where its electrons go, and have the Fermi level tied to the valence band's top unless they name the conduction band. Where a strain splits either edge, dipoles and slopes take its mean, while the series takes the highest valence state and the lowest conduction one. Under biaxial strain the crystal is a film on the named plane with a free face, and under uniaxial stress a bar along the named direction with free sides, both by linear elasticity. The values hold only for the printed form and its copies under the host's symmetry. Any form on an unlike site or along an unlike bond wasn't strained, though it can lie close in energy and have slopes of the other sign.", "notes": ["By the search it can also take the charge +5, at which it wasn't strained.", "All the methods share a supercell and k-point that needn't have the host's symmetry. Where an unpaired electron has nearly equal orbitals to choose from, that can pick one or turn the dipole."], "host_crystal": {"space_group": "P2_1/c", "a_b_c_Å": {"HSE06": [5.15, 5.197, 5.323], "DD-r²SCAN": [5.135, 5.199, 5.305], "r²SCAN": [5.153, 5.225, 5.33]}, "β_in_HSE06_degrees": 99.6, "volume_per_atom_Å3": {"HSE06": 11.71, "DD-r²SCAN": 11.65, "r²SCAN": 11.8}, "bulk_modulus_GPa": {"HSE06": 203, "DD-r²SCAN": 185, "r²SCAN": 176}, "elastic_constants_in_HSE06_GPa": {"C11": 344, "C12": 177, "C13": 107, "C15": 45, "C22": 393, "C23": 170, "C25": -6, "C33": 293, "C35": 1, "C44": 87, "C46": -10, "C55": 92, "C66": 130}, "band_gap_eV": {"HSE06": 5.3, "DD-r²SCAN": 6.02, "r²SCAN": 4.15}, "gap_under_pressure_meV_per_GPa": {"HSE06": -3.6, "DD-r²SCAN": 1.9, "r²SCAN": 0.8}, "dipole_to_add_per_unit_charge_for_the_conduction_band_in_HSE06_eV": [0.1, 3.7, -3.5, 0.0, -2.1, 0.0]}, "states": [{"charge": 4, "net_spin_μB": 1, "structure_in_HSE06": {"point_group_within_0.04_Å": "1", "in_words": "One N lies between the sites, with 2 O at 1.33 to 1.35 Å. A site of O, which in the perfect crystal has 3 neighbours at a mean 2.08 Å, is empty, with 3 Zr at 2.26 to 2.34 Å from its middle. The host's other largest moves are O by 0.54 Å, O by 0.47 Å, O by 0.40 Å and Zr by 0.31 Å. The largest moments, in μB, are 0.56 on N, 0.18 on O and 0.13 on O.", "nearest_atoms_Å": ["N -0.09 0.90 0.57", "O -0.27 0.11 1.62", "O -0.62 2.11 0.86", "Zr 1.38 0.82 -1.37", "Zr -1.83 -2.04 -0.92", "Zr 0.98 -1.76 1.40", "O 0.40 -0.24 -2.87", "Zr -2.36 1.04 1.83"]}, "Bader_charges_and_volumes_in_HSE06": "N +0.19 e and 8.9 Å³; the perfect host's O -1.36 e and 12.7 Å³; the perfect host's Zr +2.73 e and 9.8 Å³", "elastic_dipole_eV": {"HSE06": [6.7, 8.4, 17.8, -1.8, 4.8, 3.4], "DD-r²SCAN": [5.9, 8.8, 15.4, -1.8, 4.9, 3.3], "r²SCAN": [6.5, 9.4, 15.2, -1.7, 4.5, 3.1]}, "relaxation_volume_Å3": {"HSE06": 8.9, "DD-r²SCAN": 8.5, "r²SCAN": 9.2}, "relaxation_volume_with_the_Fermi_level_at_the_conduction_band_Å3": {"HSE06": 6.6, "DD-r²SCAN": 9.7, "r²SCAN": 9.7}, "slopes_of_the_formation_energy": {"meV_per_%_of_biaxial_strain": {"(0 0 1)": {"HSE06": 37, "DD-r²SCAN": 26, "r²SCAN": 11}}, "meV_per_%_of_strain_under_uniaxial_stress": {"[1 0 0]": {"HSE06": 15, "DD-r²SCAN": 11, "r²SCAN": 8}}}}, {"charge": 2, "net_spin_μB": 1, "structure_in_HSE06": {"point_group_within_0.04_Å": "1", "in_words": "One N has 1 O at 1.37 Å and 2 Zr at 2.15 to 2.25 Å, and lies 0.92 Å from a site of O, which in the perfect crystal has 3 neighbours at a mean 2.08 Å. The host's other largest moves are O by 0.63 Å. The largest moments, in μB, are 0.67 on N and 0.14 on O.", "nearest_atoms_Å": ["N 0.00 0.00 0.00", "O 0.16 -0.40 -1.30", "Zr 1.35 -1.66 0.20", "Zr -1.84 1.19 0.52"]}, "Bader_charges_and_volumes_in_HSE06": "N -0.50 e and 11.8 Å³", "elastic_dipole_eV": {"HSE06": [3.5, 4.9, 6.9, -1.3, 4.0, -1.1], "DD-r²SCAN": [3.2, 5.2, 5.5, -1.5, 4.1, -1.4], "r²SCAN": [3.5, 5.2, 5.5, -1.4, 3.8, -1.1]}, "relaxation_volume_Å3": {"HSE06": 3.6, "DD-r²SCAN": 2.9, "r²SCAN": 3.3}, "relaxation_volume_with_the_Fermi_level_at_the_conduction_band_Å3": {"HSE06": 2.4, "DD-r²SCAN": 3.5, "r²SCAN": 3.5}, "slopes_of_the_formation_energy": {"meV_per_%_of_biaxial_strain": {"(0 0 1)": {"HSE06": -2, "DD-r²SCAN": -14, "r²SCAN": -17}}, "meV_per_%_of_strain_under_uniaxial_stress": {"[1 0 0]": {"HSE06": 14, "DD-r²SCAN": 15, "r²SCAN": 11}}}}, {"charge": -1, "net_spin_μB": 0, "structure_in_HSE06": {"point_group_within_0.1_Å": "1", "in_words": "One N has 4 Zr at 2.11 to 2.18 Å, and lies on a site of O, which in the perfect crystal has 4 neighbours at a mean 2.21 Å.", "nearest_atoms_Å": ["N 0.00 0.00 0.00", "Zr 0.65 1.45 1.39", "Zr -1.53 -1.09 0.98", "Zr 1.07 -1.50 -1.16", "Zr -1.09 1.02 -1.59"]}, "Bader_charges_and_volumes_in_HSE06": "N -1.74 e and 13.6 Å³", "elastic_dipole_eV": {"HSE06": [5.5, 1.6, 0.0, -0.3, -0.4, 0.1], "DD-r²SCAN": [6.5, 1.6, 1.9, -0.2, -0.7, 0.1], "r²SCAN": [6.1, 1.4, 1.7, -0.3, -0.6, 0.1]}, "relaxation_volume_Å3": {"HSE06": 2.0, "DD-r²SCAN": 3.5, "r²SCAN": 3.4}, "relaxation_volume_with_the_Fermi_level_at_the_conduction_band_Å3": {"HSE06": 2.5, "DD-r²SCAN": 3.2, "r²SCAN": 3.3}, "slopes_of_the_formation_energy": {"meV_per_%_of_biaxial_strain": {"(0 0 1)": {"HSE06": -73, "DD-r²SCAN": -65, "r²SCAN": -60}}, "meV_per_%_of_strain_under_uniaxial_stress": {"[1 0 0]": {"HSE06": -51, "DD-r²SCAN": -61, "r²SCAN": -57}}}}], "levels": [{"transition": "(+4/+2)", "above_the_valence_band_eV": {"HSE06": 1.51, "DD-r²SCAN": 1.75, "r²SCAN": 0.68}, "growth_of_its_distance_from_the_valence_band_meV_per_GPa": {"HSE06": -17, "DD-r²SCAN": -18, "r²SCAN": -18}, "growth_of_its_distance_from_the_conduction_band_meV_per_GPa": {"HSE06": 13, "DD-r²SCAN": 19, "r²SCAN": 19}}, {"transition": "(+2/-1)", "notes": ["These charges' lowest forms are different centres, on unlike sites. So this level and its shifts hold only if the defect can move from one to the other."], "above_the_valence_band_eV": {"HSE06": 1.84, "DD-r²SCAN": 2.18, "r²SCAN": 1.05}, "growth_of_its_distance_from_the_valence_band_meV_per_GPa": {"HSE06": -3, "DD-r²SCAN": 1, "r²SCAN": 0}, "growth_of_its_distance_from_the_conduction_band_meV_per_GPa": {"HSE06": 0, "DD-r²SCAN": 1, "r²SCAN": 1}}], "agreement_of_the_methods": "Each of the defect's volumes and slopes has 3 methods. Of the 14 that aren't close to zero, they agree on every sign, and their range is a median 29% of the largest size. They differ on the order of the charges' volumes.", "series_in_HSE06": {"hydrostatic_pressure": {"volume_change_%": [-1.5, 0.0, 1.5], "pressure_GPa": [2.91, 0.0, -3.05], "band_gap_eV": [5.294, 5.296, 5.311], "charge_+4": {"change_in_formation_energy_meV": [169, 0, -196], "the_same_at_the_conduction_band_meV": [161, 0, -136], "mean_distance_from_N_to_its_2_nearest_O_Å": [1.34, 1.341, 1.342]}, "charge_+2": {"change_in_formation_energy_meV": [63, 0, -76], "the_same_at_the_conduction_band_meV": [59, 0, -46], "mean_distance_from_N_to_its_1_nearest_O_Å": [1.365, 1.366, 1.368]}, "charge_-1": {"change_in_formation_energy_meV": [51, 0, -28], "mean_distance_from_N_to_its_4_nearest_Zr_Å": [2.137, 2.147, 2.157]}, "(+4/+2)_above_the_valence_band_eV": [1.46, 1.513, 1.573], "(+2/-1)_between_different_centres_above_the_valence_band_eV": [1.832, 1.836, 1.851]}, "biaxial_strain_on_(0 0 1)": {"strain_%": [-2.0, -1.0, 0.0, 1.0, 2.0], "stress_GPa": [-8.19, -4.09, 0.0, 3.97, 7.74], "volume_change_per_unit_strain": 1.05, "band_gap_eV": [5.553, 5.396, 5.296, 5.226, 5.17], "rise_of_the_valence_top_beyond_its_mean_slope_meV": [-42, -12, 0, -10, -36], "charge_+4": {"change_in_formation_energy_meV": [-294, -101, 0, -4, -94], "the_same_at_the_conduction_band_meV": [733, 299, 0, -285, -598], "mean_distance_from_N_to_its_2_nearest_O_Å": [1.337, 1.339, 1.341, 1.342, 1.343]}, "charge_+2": {"change_in_formation_energy_meV": [-84, -23, 0, -22, -77], "the_same_at_the_conduction_band_meV": [430, 177, 0, -162, -330], "mean_distance_from_N_to_its_1_nearest_O_Å": [1.363, 1.365, 1.366, 1.367, 1.368]}, "charge_-1": {"change_in_formation_energy_meV": [193, 86, 0, -64, -109], "mean_distance_from_N_to_its_4_nearest_Zr_Å": [2.137, 2.141, 2.147, 2.152, 2.157]}, "(+4/+2)_above_the_valence_band_eV": [1.618, 1.552, 1.513, 1.504, 1.521], "(+2/-1)_between_different_centres_above_the_valence_band_eV": [1.928, 1.872, 1.836, 1.822, 1.825]}, "uniaxial_stress_along_[1 0 0]": {"strain_%": [-1.0, 0.0, 1.0], "stress_GPa": [-2.3, 0.0, 2.43], "volume_change_per_unit_strain": 0.47, "band_gap_eV": [5.296, 5.296, 5.285], "charge_+4": {"change_in_formation_energy_meV": [-4, 0, 0], "the_same_at_the_conduction_band_meV": [-5, 0, -44], "mean_distance_from_N_to_its_2_nearest_O_Å": [1.341, 1.341, 1.341]}, "charge_+2": {"change_in_formation_energy_meV": [-11, 0, 9], "the_same_at_the_conduction_band_meV": [-11, 0, -13], "mean_distance_from_N_to_its_1_nearest_O_Å": [1.366, 1.366, 1.367]}, "charge_-1": {"change_in_formation_energy_meV": [53, 0, -49], "mean_distance_from_N_to_its_4_nearest_Zr_Å": [2.145, 2.147, 2.148]}, "(+4/+2)_above_the_valence_band_eV": [1.509, 1.513, 1.517], "(+2/-1)_between_different_centres_above_the_valence_band_eV": [1.857, 1.836, 1.816]}}, "run_times": ["HSE06 relaxation and search for lower states of the perfect supercell, in the DFT code (144 atoms): 37 s on one H200.", "HSE06 relaxation and search for lower states, in the DFT code (144 atoms): 34 s on one H200.", "HSE06 relaxations and searches for lower states under strain of the perfect supercell, in the DFT code, 2 runs (144 atoms): 54 to 107 s each on one H100.", "HSE06 relaxations and searches for lower states under strain of the perfect supercell, in the DFT code (144 atoms): 51 s on one H200.", "HSE06 relaxations and searches for lower states under strain, in the DFT code, 3 runs (144 atoms): 184 to 207 s each on one H200.", "HSE06 relaxation and search for lower states, in the DFT code, 2 runs (144 atoms): 29 to 38 s each on one H100.", "DD-r²SCAN relaxation and search for lower states of the perfect supercell, in the DFT code (144 atoms): 49 s on one H200.", "DD-r²SCAN relaxation and search for lower states, in the DFT code, 2 runs (144 atoms): 46 to 57 s each on one H100.", "DD-r²SCAN relaxation and search for lower states, in the DFT code (144 atoms): 42 s on one H200.", "r²SCAN relaxation and search for lower states of the perfect supercell, in the DFT code (144 atoms): 147 s on 8 vCPUs (AMD EPYC).", "r²SCAN relaxation and search for lower states, in the DFT code, 3 runs (144 atoms): 274 to 311 s each on 8 vCPUs (AMD EPYC)."]}